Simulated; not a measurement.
{"property": "nucleation of a metal on a surface: a small cluster, flat against heaped", "metal": "Sb", "atoms": 5, "substrate": "Si(111), with one H on each top Si atom", "series": ["Sb clusters on Si(111), with one H on each top Si atom, by the number of atoms", "Clusters of 5 atoms on Si(111), with one H on each top Si atom, by the metal", "Clusters of 5 Sb atoms, by the substrate"], "slab": "The slab was cut from the bulk crystal, with 3 bilayers and an H-capped back. The lowest bilayer and its H are held. Its cell has 72 atoms.", "method": "Plane-wave PAW DFT, with a dipole correction, a 2×2 k-mesh and 0.03 eV of Gaussian smearing, from which the energies are extrapolated to none. r²SCAN+rVV10 (cutoff 510 eV) chose the structures. PBEsol (510 eV) and rev-vdW-DF2 (510 eV) relaxed those again wherever they give a value, with no wider search. All are on r²SCAN+rVV10's lattice. In the DFT code each final energy had a search for lower electronic states with collinear spins, which doesn't try every magnetic order. There is no spin–orbit, zero-point or thermal term, and no vibrations were calculated. The free atom is in each method's lowest state, which needn't be the real atom's.", "search": "The learned potentials PET-MAD-S v1.6.0 and PET-OMat-S v1.0.0 (with D3) and a third one relaxed 502 random, grown and altered starts, and any that split or came within 4.3 Å of its periodic image was dropped. r²SCAN+rVV10 at 450 eV on a 1×1 k-mesh shifted off Γ began to relax 18 of their low structures, and went on with 7, of which 5 had the full settings. A potential also chose some of the relaxations' steps, but every structure here ends on DFT's own forces (at most 0.06 eV/Å, or 0.08 in the other relaxed methods).", "definitions": "A cluster is heaped if an atom sits on top of others, or stands over 1.2 Å above one and clearly further from the slab, so an upright one counts. Any other is called flat, and can be tilted, puckered or even three-dimensional. Either may be a saddle. One under which a bond of the slab has parted counts apart, as reacted. Reactions, alloying and defects weren't searched for. But for their difference, the energies are of the lower of flat and heaped, and a positive binding is a gain.", "known_errors": "This method missed our own marks against measurements. In r²SCAN+rVV10, dimers' binding on metals had a median error of 47% (0.09 eV; always guessing the measured median gives 34%), too strong in 6 of 14, with the right sign in 10 of 11 changes over 0.1 eV. Lone atoms' binding, nearly all on metals, had a median error of 26% (0.53 eV; always guessing the measured median gives 15%), too strong in 21 of 26, with the right sign in 48 of 62 changes over 0.1 eV. Whether the flat cluster of six is the lower gave the observed wetting in 50 of 59 pairs, and wrongly said 'wets' in 9 and 'does not wet' in 0, while guessing that metals alone are wetted gets 50. No nitride, silica or passivated face was among these. A search of twice the effort from another seed, on 25 random pairs of this sort, ended over 0.1 eV lower for 8 of 129 structures and as much higher for 1 (by at most 1.2 eV, or 11% of that one's binding against free atoms). It found 6 forms that the first hadn't, and missed 3. With a denser mesh (and a metal one layer thicker) or a wider sheet, the binding per atom of 12 clusters of four against free atoms moved by at most 0.09 eV (2%). Heaped less flat moved by at most 0.11 eV (10% of its mean size), but for one case whose new search missed the lowest heap, by 2.0 eV.", "doubts": ["Some of these results are doubtful; see the notes after them."], "energies_eV": {"heaped less flat, for the whole cluster (positive if flat is lower)": {"r²SCAN+rVV10": -0.97, "PBEsol": -1.03, "rev-vdW-DF2": -0.85}, "binding per atom, against lone adatoms": {"r²SCAN+rVV10": 2.06, "PBEsol": 2.37, "rev-vdW-DF2": 2.18}, "binding of the last atom, against a lone adatom": {"r²SCAN+rVV10": 1.5, "PBEsol": 1.76, "rev-vdW-DF2": 1.61}, "binding per atom, against free atoms": {"r²SCAN+rVV10": 2.22, "PBEsol": 2.51, "rev-vdW-DF2": 2.38}, "binding against two clusters, of 3 and 2 atoms": {"r²SCAN+rVV10": 2.47, "PBEsol": 2.55, "rev-vdW-DF2": 2.22}}, "agreement_on_the_sign": {"heaped less flat, for the whole cluster (positive if flat is lower)": "all 3 methods agree", "binding per atom, against lone adatoms": "all 3 methods agree"}, "reacted_over_the_lowest_intact_in_r²SCAN+rVV10_eV": -0.11, "structures_in_r²SCAN+rVV10": {"surface_cell_ang": [[11.53, 0.0], [-5.77, 9.99]], "flat": {"shape": "planar", "raised_atoms": 0, "distances_between_neighbours_ang": [2.66, 2.67, 2.72, 2.74, 2.78], "each_atom's_nearest_in_the_slab_ang": ["H 3.06, H 3.41", "H 3.07, H 3.42, H 3.50", "H 3.43", "H 3.21", "H 3.25"], "heights_over_the_clean_slab's_highest_atom_but_H_ang": [3.93, 3.92, 4.16, 4.2, 4.25], "largest_move_of_a_slab_atom_but_H_ang": 0.03, "bader_charge_e": 0.08, "atoms'_Hirshfeld_moments_muB": [-0.1, -0.1, 0.5, 0.3, 0.3], "moment_of_the_cell_muB": 1.0, "highest_filled_and_lowest_empty_level_on_the_mesh_from_the_vacuum_eV": [-5.11, -5.0], "binding_within_the_cluster_lifted_off_and_frozen_eV": 9.5, "binding_of_that_frozen_cluster_to_the_slab_eV": 0.6, "distance_to_its_periodic_image_ang": 7.0, "atoms_from_its_middle_ang": ["Sb -0.56 2.30 -0.16", "Sb 1.75 -1.58 -0.17", "Sb 1.89 1.14 0.07", "Sb -0.84 -2.13 0.11", "Sb -2.25 0.26 0.16"], "nearest_slab_atoms_ang": ["H -2.09 3.32 -2.61", "H 1.81 -3.44 -2.61", "H -2.04 -3.38 -2.59", "H -3.96 -0.04 -2.59", "H -0.12 -0.05 -2.59", "H 1.83 3.31 -2.59", "H 3.76 -0.04 -2.59"]}, "heaped": {"shape": "three-dimensional", "raised_atoms": 1, "distances_between_neighbours_ang": [2.81, 2.84, 2.84, 2.86, 2.86, 2.87, 2.88], "each_atom's_nearest_in_the_slab_ang": ["H 3.51", "H 3.06, H 3.21, H 3.21", "H 3.11, H 3.33, H 3.33", "H 5.01", "H 3.51"], "heights_over_the_clean_slab's_highest_atom_but_H_ang": [4.42, 3.69, 3.84, 6.4, 4.43], "largest_move_of_a_slab_atom_but_H_ang": 0.03, "bader_charge_e": 0.07, "atoms'_Hirshfeld_moments_muB": [0.0, 0.7, 0.1, 0.1, 0.0], "moment_of_the_cell_muB": 1.0, "highest_filled_and_lowest_empty_level_on_the_mesh_from_the_vacuum_eV": [-4.75, -3.61], "binding_within_the_cluster_lifted_off_and_frozen_eV": 10.58, "binding_of_that_frozen_cluster_to_the_slab_eV": 0.5, "distance_to_its_periodic_image_ang": 7.8, "atoms_from_its_middle_ang": ["Sb -0.76 -1.73 -0.13", "Sb 1.91 -1.10 -0.87", "Sb -1.63 0.94 -0.72", "Sb -0.63 0.36 1.84", "Sb 1.11 1.52 -0.13"], "nearest_slab_atoms_ang": ["H 0.10 -0.05 -3.09", "H 3.98 -0.02 -3.07", "H 2.01 -3.43 -3.07", "H -3.75 -0.06 -3.07", "H -1.82 3.29 -3.07", "H -1.81 -3.38 -3.06", "H 2.03 3.26 -3.06"]}, "reacted": {"shape": "three-dimensional", "distances_between_neighbours_ang": [2.82, 2.83, 2.83, 2.83, 2.84, 2.94, 3.17], "each_atom's_nearest_in_the_slab_ang": ["H 4.14", "H 5.00", "H 2.94", "H 3.27", "H 1.72, Si 2.60"], "heights_over_the_clean_slab's_highest_atom_but_H_ang": [5.54, 6.22, 3.66, 4.09, 2.6], "slab_bonds_parted": {"H–Si": 1}, "largest_move_of_a_slab_atom_but_H_ang": 0.04, "bader_charge_e": 0.36, "atoms'_Hirshfeld_moments_muB": [0.7, 0.0, 0.0, 0.0, 0.2], "moment_of_the_cell_muB": 1.0, "highest_filled_and_lowest_empty_level_on_the_mesh_from_the_vacuum_eV": [-4.77, -3.78], "distance_to_its_periodic_image_ang": 7.1, "atoms_from_its_middle_ang": ["Sb -0.76 -2.24 1.12", "Sb 0.05 0.38 1.79", "Sb 1.01 -0.40 -0.76", "Sb -1.77 -0.04 -0.33", "Sb 1.47 2.30 -1.82"], "nearest_slab_atoms_ang": ["H 3.17 2.01 -1.76", "Si 1.45 1.83 -4.38", "H -0.52 -1.60 -2.97", "H -2.38 1.84 -2.94"]}}, "lone_adatom": {"binding_against_the_free_atom_eV": {"r²SCAN+rVV10": 0.15, "PBEsol": 0.13, "rev-vdW-DF2": 0.19}, "in_r²SCAN+rVV10": {"each_atom's_nearest_in_the_slab_ang": ["H 3.18, H 3.19, H 3.19"], "heights_over_the_clean_slab's_highest_atom_but_H_ang": [3.75], "largest_move_of_a_slab_atom_but_H_ang": 0.01, "bader_charge_e": 0.03, "atoms'_Hirshfeld_moments_muB": [2.8], "moment_of_the_cell_muB": 3.0, "highest_filled_and_lowest_empty_level_on_the_mesh_from_the_vacuum_eV": [-4.95, -3.66]}}, "free_atom's_unpaired_electrons": {"r²SCAN+rVV10": 3.0, "PBEsol": 3.0, "rev-vdW-DF2": 3.0, "HSE06+D3(BJ)": 3.0}, "clean_slab_in_r²SCAN+rVV10": {"band_edges_from_the_vacuum_on_a_3x3_mesh_through_Gamma_eV": [-4.92, -3.63]}, "other_runs": "Those of the lone adatom, the clean slab and the other references are in this pair's record of two atoms, and each smaller cluster's in its own.", "notes_on_the_results": {"doubts": ["With 1, 2, 3 and 5 Sb a reacted structure lies lower in r²SCAN+rVV10, so the intact ones that the energies use are only metastable."]}, "run_times": ["relaxations with a learned potential, and not DFT, 5 runs (77 atoms): 1 to 28 s each on one shared H100.", "search for a cluster's structures on the learned potential PET-MAD-S v1.6.0 (77 atoms): 583 s on 8 vCPUs (Intel Xeon).", "search for a cluster's structures on the learned potential PET-OMat-S v1.0.0 (77 atoms): 440 s on 8 vCPUs (AMD EPYC).", "r²SCAN+rVV10 points of a first look at a cluster, in the DFT code, 5 runs (77 atoms): 59 to 122 s each on 8 vCPUs (AMD EPYC, AMD EPYC 9755, Intel Xeon).", "r²SCAN+rVV10 points of a first look at a cluster (first steps chosen on PET-MAD-S v1.6.0, corrected to them), in the DFT code, 6 runs (77 atoms): 95 to 163 s each on 8 vCPUs (AMD EPYC, AMD EPYC 9755, Intel Xeon).", "r²SCAN+rVV10 points of a first look at a cluster (first steps chosen on PET-OMat-S v1.0.0, corrected to them), in the DFT code, 7 runs (77 atoms): 91 to 168 s each on 8 vCPUs (AMD EPYC 9755, Intel Xeon).", "r²SCAN+rVV10 points that relax a cluster, in the DFT code (77 atoms): 77 s on 8 vCPUs (Intel Xeon).", "r²SCAN+rVV10 points that relax a cluster (first steps chosen on PET-OMat-S v1.0.0, corrected to them), in the DFT code (77 atoms): 114 s on 8 vCPUs (AMD EPYC 9755).", "r²SCAN+rVV10 points that relax a cluster (first steps chosen on PET-MAD-S v1.6.0, corrected to them), in the DFT code (77 atoms): 186 s on 8 vCPUs (AMD EPYC 9755).", "r²SCAN+rVV10 points that relax a cluster, with the search for lower states, in the DFT code, 2 runs (77 atoms): 215 to 384 s each on 16 vCPUs (Intel Xeon, Intel Xeon 6975P-C).", "r²SCAN+rVV10 points that relax a cluster, with the search for lower states (first steps chosen on PET-OMat-S v1.0.0, corrected to them), in the DFT code, 2 runs (77 atoms): 134 to 301 s each on 16 vCPUs (AMD EPYC, Intel Xeon 6975P-C).", "r²SCAN+rVV10 points that relax a cluster, with the search for lower states (first steps chosen on PET-MAD-S v1.6.0, corrected to them), in the DFT code (77 atoms): 235 s on 16 vCPUs (Intel Xeon).", "PBEsol points that relax a cluster, with the search for lower states, in the DFT code, 2 runs (77 atoms): 143 to 246 s each on 16 vCPUs (Intel Xeon).", "rev-vdW-DF2 points that relax a cluster, with the search for lower states, in the DFT code, 2 runs (77 atoms): 177 to 256 s each on 16 vCPUs (Intel Xeon, Intel Xeon 6975P-C).", "r²SCAN+rVV10 single points of a cluster lifted off its slab, with the search for lower states, in the DFT code, 2 runs (5 atoms): 59 to 166 s each on 8 vCPUs (AMD EPYC, Intel Xeon)."]}